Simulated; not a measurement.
{"formula": "Fr3(B12H12)Cl", "space_group": "R-3m", "property": "Bader charges", "method": {"name": "r²SCAN, with Bader's analysis of the density", "program": "our DFT code", "known_error": "In our tests on over 100 crystals, our DFT code's and VASP's mean charges of an element differed by 0.01 e in the median, and by about 0.3 e at most, in perchlorates, where our DFT code's match a calculation with all the electrons."}, "notes": ["A Bader charge is not an oxidation state: in a salt it's usually smaller, and in an alloy it also counts how the atoms share the space.", "Our own script averages the atoms' charges, and gives any maximum of the density on a bond between two like atoms of a non-metal or metalloid to those atoms.", "The values leave out spin–orbit coupling.", "The remaining notes are on the crystal's structure and ground state.", "Nearly all the compounds of Fr from which the hull is built are copies of like elements' compounds, so a missing competing phase is likelier than usual.", "The gap in r²SCAN is typically 20 to 30% too narrow, by our tests."], "structure": {"cell": {"a": 10.53, "c": 12.008}, "sites": [["Fr", "9d", 0.5, 0, 0.5], ["B", "18h", 0.0562, 0.9438, 0.3882], ["B", "18h", 0.0909, 0.9091, 0.5265], ["H", "18h", 0.0965, 0.9035, 0.3097], ["H", "18h", 0.1554, 0.8446, 0.5462], ["Cl", "3a", 0, 0, 0]], "relaxed_in": "r²SCAN", "starting_structure": "a guess, made by putting other elements into another crystal's structure, with its cell estimated from like compounds, by learned potentials and a fit to DFT's volumes"}, "values": {"mean_charges_e": {"Fr": 0.89, "B": 0.5, "H": -0.66, "Cl": -0.86}, "mean_basin_volumes_Å3": {"Fr": 42.8, "B": 6.7, "H": 11.2, "Cl": 39.9}}, "ground_state": {"method": "r²SCAN", "program": "our DFT code", "energy_above_hull_meV_per_atom": 0, "magnetic_order": "none"}, "run_times": {"this_property": ["Our DFT code, r²SCAN single point with Bader charges (28 atoms, 108 k-points): 54 s on 4 vCPUs (Intel Xeon)."]}}